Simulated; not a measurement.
{"formula": "Bi2MoO4(TeO3)2", "space_group": "C2/c", "property": "Bader charges", "method": {"name": "r²SCAN+rVV10, with Bader's analysis of the density", "program": "our DFT code", "known_error": "In our tests on over 100 crystals, our DFT code's and VASP's mean charges of an element differed by 0.01 e in the median, and by about 0.3 e at most, in perchlorates, where our DFT code's match a calculation with all the electrons."}, "notes": ["Sites are numbered by element in the order of the structure's list, and are given only where an element's atoms differ by 0.05 e or more.", "A Bader charge is not an oxidation state: in a salt it's usually smaller, and in an alloy it also counts how the atoms share the space.", "Our own script averages the atoms' charges, and gives any maximum of the density on a bond between two like atoms of a non-metal or metalloid to those atoms.", "The values leave out spin–orbit coupling.", "The remaining notes are on the crystal's structure and ground state.", "Without spin–orbit coupling, a wide gap in r²SCAN+rVV10 of an oxide of Bi is typically within about 10% of the measured edge of absorption.", "With spin–orbit coupling a gap in r²SCAN+rVV10 is usually too narrow, so it needn't be nearer the real one than the gap without."], "caution": "The crystal's structure or ground state is in some doubt; see the notes after the results.", "values": {"mean_charges_e": {"Bi": 2.09, "Mo": 2.81, "Te": 2.39, "O": -1.18}, "charges_of_unlike_sites_e": {"O1": -1.16, "O2": -1.24, "O3": -0.99, "O4": -1.25, "O5": -1.25}, "mean_basin_volumes_Å3": {"Bi": 17.6, "Mo": 8.9, "Te": 17.1, "O": 13.6}}, "structure": {"cell": {"a": 12.523, "b": 5.622, "c": 12.154, "beta": 90.75}, "sites": [["Bi", "8f", 0.0914, 0.2431, 0.0467], ["Mo", "4e", 0, 0.8131, 0.25], ["Te", "8f", 0.193, 0.2672, 0.358], ["O", "8f", 0.0023, 0.0926, 0.8994], ["O", "8f", 0.0758, 0.3933, 0.4379], ["O", "8f", 0.1093, 0.3796, 0.7405], ["O", "8f", 0.1173, 0.1135, 0.2436], ["O", "8f", 0.2185, -0.0018, 0.4495]], "relaxed_in": "r²SCAN+rVV10", "starting_structure": "a guess, made by putting other elements into another crystal's structure, and relaxing or resizing it with learned potentials"}, "ground_state": {"method": "r²SCAN+rVV10", "program": "our DFT code", "energy_above_hull_meV_per_atom": 0, "magnetic_order": "none"}, "notes_on_the_results": {"notes": ["The remaining notes are on the crystal's structure and ground state.", "The ground state's band edges weren't searched for again with spin–orbit coupling, so its gap with that may be too wide."]}, "run_times": {"this_property": ["Our DFT code, r²SCAN+rVV10 single point with Bader charges (30 atoms, 108 k-points): 25 s on 16 vCPUs (AMD EPYC)."]}}